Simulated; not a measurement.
{"film": "amorphous InGaZnO₄ of low density (4.75 g/cm³)", "defect": "an oxygen vacancy", "series": "Oxygen vacancies in amorphous InGaZnO₄ of low density (4.75 g/cm³), from site to site", "method": "Plane-wave PAW DFT in our DFT code, at the one k-point (¼, ¼, ¼) and at the film's own fixed lattice. r²SCAN found the structures, with the middle of a smooth cutoff at 330 eV in the searches and then at 540 eV. HSE06, DD-PBE0 and HISS are single points at those structures, at 510 eV. DD-PBE0 has 1/ε∞ = 0.337 of exact exchange, by the film's calculated ε∞, and HISS is a double range-separated hybrid. An even number of electrons was relaxed without spin, and then tested for a lower magnetic state in r²SCAN, but in the hybrids only at saddles with a narrow gap. \"HSE06, relaxed\" is no single point, but has each structure converged again in HSE06. At each charge DFT relaxed starting structures about the site, and for a full shell that stayed there a learned potential proposed more. The lowest form at the site was taken, which needn't be the lowest in the cell. Where hops were searched, it then settled, step by step, into any lower minimum that it reaches with its electrons kept, either over less than 0.2 eV or, if that minimum is no hop away, by a way no higher than its lowest hop. Values are for the settled form unless they say otherwise. A vacancy lies at that O site of the perfect film which is left over when all O are matched to those by the least movement, so it can move while trapped electrons stay on some of the same metals. An ionised one often settles at another site, and its main level then includes that move. Annealing, which wasn't done, would let an ionised one find lower sites and the glass close up further about it, and so raise its levels. A hop moves an O or H by over 1.5 Å to another site, or changes what an H is bonded to. It keeps any trapped electrons at every minimum and saddle on its way, and in r²SCAN has a barrier back of at least 0.15 eV. Its barrier is r²SCAN's highest saddle over the start, with no zero-point energy or correction for images. Where it has several, those within 0.1 eV of that one were tested too, and some lower ones, as where its prefactor is large. Its rate adds the waiting time over any of them that lengthens the wait by a quarter or more in some method. An untested one may still be the slowest. A rate is along that one way, and counts no time in any minimum but the start. A hop's end may fall further. A single hop may be undone, so these aren't the activation energies of diffusion. Climbing-image nudged elastic bands (NEBs) ran towards the likeliest neighbouring minima. A saddle was sought at each hump, and any that converged was relaxed down both sides, until saddles, or NEBs with no hump, joined the two ends, or a few rounds had run. The lowest hops found are given, with each sort of end in turn. Rates are from harmonic transition-state theory with quantum modes and no thermal expansion, times Skodje and Truhlar's tunnelling factor for a parabolic barrier. A prefactor is one saddle's rate divided by exp(−barrier/kT), so it includes the zero-point energy, which the barrier leaves out. Every method's rate has r²SCAN's prefactor, in which any other mode within 15 cm⁻¹ of zero counts as 15. The modes are the whole cell's, at the lower cutoff. Structures and charges are r²SCAN's. In, Ga and Zn count as bonded to O within 2.65, 2.35 and 2.5 Å, and to H within 2.45, 2.2 and 2.25. A bond to O is broken or made if it passes that by 0.15 Å on both sides. Coordinates are in Å from the O, the vacant site, the H or the middle of two H.", "film's_making": "The film is modelled by 8 cubic, periodic and stoichiometric cells of 168 atoms, with no surface and no hydrogen of their own. A learned potential cooled each from a melt, at 10 K/ps from 1,900 to 700 K, in a swollen box that it then released, which left it less dense, with wider voids. r²SCAN relaxed the cells to zero pressure, though a cube keeps a shear stress of about 1 GPa, and aged them: it put a vacancy (neutral, and +2) or a proton at each O, or a hydride beside each metal atom, relaxed, undid that and relaxed again, and kept any form that was over 0.04 eV lower with no O–O or metal–metal bond. A wider search can still find lower ones. A sputtered or ALD film isn't made so, and its structure may differ.", "known_errors": "At 34 sites r²SCAN's search was repeated with twice the effort and another seed. Of their 50 lowest barriers, 37 stayed within 0.05 eV. The rest moved by a median of 24%, and three several-fold, mostly as the defect began in another form. At the full cutoff and with opposite finite differences, 12 hops' r²SCAN prefactors moved by 0.08 of a decade (root mean square; 20%), but the harmonic approximation itself wasn't tested. Converged again in cells eight times as large, in r²SCAN at the lower cutoff, 61 barriers moved by 0.10 eV (root mean square; 12% of their mean), and most where the defect rearranges the film widely. Nine more had saddles whose filled level lay over r²SCAN's conduction edge or within 0.3 eV of it, and at least four of those ionised. Even with their electrons kept at the defect, the nine fell by 25% on average (17% in HSE06 at those structures), and two by over 75%. At the same structures, 31 r²SCAN barriers differed in VASP by 0.05 eV (root mean square; 6%). Against the RPA at the same structures, 36 barriers of defects with H were on average 12% lower in r²SCAN, and 7 to 8% in HSE06 and DD-PBE0, while HISS's scattered by 12%. For 24 of bare vacancies, the root mean square difference was 5% in HSE06 and DD-PBE0, 10% in r²SCAN and 14% in HISS. ", "lab_check": "We found no measured barrier or rate that is known to be this defect's, so these values are unchecked. Models of films' anneals and transistors' drift that were built on like calculations have missed their tests against measurements.", "cell": {"atoms": "In24 Ga24 Zn24 O96", "side_Å": 13.91, "film's_density_g/cm³": 4.75}, "site": "cell 2, site 135 (GaZn2), an O that was chosen at random, apart from its cell's others", "charges": [{"charge": "+2", "start": {"vacant_O_site_in_the_perfect_film": {"its_metals_(and_how_many_O_each_has)": "Ga at 1.80 Å (4 O), Zn at 1.91 Å (4 O), Zn at 2.10 Å (4 O)", "Bader_charge_e": -1.29, "electron's_potential_energy_over_the_mean_at_O_eV": 0.09}}, "search": "9 relaxations at neighbouring places, 11 NEBs and 10 saddles", "hops": [{"hop": "the vacancy moves", "saddles_on_the_way": 1, "film's_change": {"furthest_move": "O by 2.97 Å", "move_over_0.5_Å": "3 O, 3 Zn and 1 Ga", "bonds_broken": "1 In–O and 2 Zn–O", "bonds_made": "2 Ga–O and 1 Zn–O"}, "saddle": {"its_unstable_mode_moves_most": "O", "moving_O's_metals": "Zn at 1.90 Å (4 O), In at 2.07 Å (5 O)", "atoms_within_3.5_Å_of_the_moving_O_xyz": "O 0.00 0.00 0.00; Zn 1.42 -0.85 0.93; In -1.94 0.71 0.06; O -1.58 0.18 -2.08; Ga -1.18 -1.58 -1.83; Ga 0.27 0.55 -2.62; Zn 0.99 2.53 -0.45; O 0.44 -1.56 -2.54; O 2.54 -1.84 -0.32; O 2.27 0.41 -2.18; O 2.53 0.62 1.99; O 0.33 2.40 -2.26; Ga 2.24 -1.43 -2.08; O 0.78 2.99 1.41; O -2.90 -0.24 1.75; O -2.08 2.74 0.51", "imaginary_wavenumber_cm⁻¹": 172}, "end": {"metals_about_the_emptied_site": "InZn2"}, "end_over_the_start_eV": {"r²SCAN": -1.38, "HSE06": -1.52, "DD-PBE0": -1.62, "HISS": -1.68, "HSE06, relaxed": -1.53}, "barrier_eV": {"r²SCAN": 0.48, "HSE06": 0.56, "DD-PBE0": 0.56, "HISS": 0.59, "HSE06, relaxed": 0.56}, "barrier's_range_across_methods": {"eV": 0.11, "percent_of_their_mean": 20}, "zero-point_change_eV": 0.0, "rates": {"100 °C": {"prefactor_THz": 3.3, "log10_of_the_rate_per_second": {"r²SCAN": 6.0, "HSE06": 4.9, "DD-PBE0": 5.0, "HISS": 4.5, "HSE06, relaxed": 5.0}, "range_in_decades": 1.5}, "250 °C": {"prefactor_THz": 3.4, "log10_of_the_rate_per_second": {"r²SCAN": 7.9, "HSE06": 7.1, "DD-PBE0": 7.2, "HISS": 6.8, "HSE06, relaxed": 7.1}, "range_in_decades": 1.1}, "400 °C": {"prefactor_THz": 3.4, "log10_of_the_rate_per_second": {"r²SCAN": 8.9, "HSE06": 8.3, "DD-PBE0": 8.4, "HISS": 8.1, "HSE06, relaxed": 8.3}, "range_in_decades": 0.8}}}, {"hop": "the vacancy moves", "saddles_on_the_way": 1, "film's_change": {"furthest_move": "O by 2.53 Å", "move_over_0.5_Å": "3 O, 1 Ga and 1 Zn", "bonds_broken": "1 Ga–O", "bonds_made": "2 Ga–O and 1 Zn–O"}, "saddle": {"its_unstable_mode_moves_most": "O", "moving_O's_metals": "Ga at 1.75 Å (3 O), In at 2.03 Å (5 O)", "atoms_within_3.5_Å_of_the_moving_O_xyz": "O 0.00 0.00 0.00; Ga 0.88 -1.41 -0.54; In 0.26 1.23 1.60; Zn -1.70 -1.10 -1.78; O -0.55 -2.49 -0.91; O -1.93 0.76 -1.86; O -1.96 1.66 1.10; O 2.54 -0.94 -0.98; O 2.43 1.04 1.20; Ga 2.65 1.08 -0.96; Ga -2.98 1.33 -0.45; O -0.72 0.32 3.26", "imaginary_wavenumber_cm⁻¹": 92}, "end": {"metals_about_the_emptied_site": "InGa2"}, "end_over_the_start_eV": {"r²SCAN": -0.55, "HSE06": -0.53, "DD-PBE0": -0.52, "HISS": -0.47, "HSE06, relaxed": -0.52}, "barrier_eV": {"r²SCAN": 0.51, "HSE06": 0.56, "DD-PBE0": 0.56, "HISS": 0.61, "HSE06, relaxed": 0.56}, "barrier's_range_across_methods": {"eV": 0.1, "percent_of_their_mean": 18}, "zero-point_change_eV": -0.01, "rates": {"100 °C": {"prefactor_THz": 1.1, "log10_of_the_rate_per_second": {"r²SCAN": 5.2, "HSE06": 4.5, "DD-PBE0": 4.5, "HISS": 3.9, "HSE06, relaxed": 4.5}, "range_in_decades": 1.3}, "250 °C": {"prefactor_THz": 1.1, "log10_of_the_rate_per_second": {"r²SCAN": 7.2, "HSE06": 6.7, "DD-PBE0": 6.6, "HISS": 6.2, "HSE06, relaxed": 6.6}, "range_in_decades": 1.0}, "400 °C": {"prefactor_THz": 1.1, "log10_of_the_rate_per_second": {"r²SCAN": 8.2, "HSE06": 7.9, "DD-PBE0": 7.8, "HISS": 7.5, "HSE06, relaxed": 7.8}, "range_in_decades": 0.7}}}, {"hop": "the vacancy moves", "saddles_on_the_way": 1, "film's_change": {"furthest_move": "O by 2.17 Å", "move_over_0.5_Å": "2 O, 3 Zn and 1 Ga", "bonds_broken": "2 Zn–O", "bonds_made": "1 In–O, 2 Ga–O and 1 Zn–O"}, "saddle": {"its_unstable_mode_moves_most": "O", "moving_O's_metals": "Zn at 1.81 Å (3 O), In at 2.06 Å (5 O), Zn at 2.35 Å (4 O)", "atoms_within_3.5_Å_of_the_moving_O_xyz": "O 0.00 0.00 0.00; Zn -0.23 -1.28 1.25; In 0.84 1.75 -0.70; Zn -2.07 1.00 0.48; O -1.42 2.00 -1.08; Ga 1.24 -0.74 -2.35; O -1.31 -2.59 0.30; O 1.07 1.04 -2.68; O -0.19 -1.81 -2.62; O 2.93 1.39 -0.56; O -0.11 -1.67 3.05", "imaginary_wavenumber_cm⁻¹": 174}, "end": {"metals_about_the_emptied_site": "InZn3"}, "end_over_the_start_eV": {"r²SCAN": -0.78, "HSE06": -0.76, "DD-PBE0": -0.82, "HISS": -0.79, "HSE06, relaxed": -0.77}, "barrier_eV": {"r²SCAN": 0.59, "HSE06": 0.61, "DD-PBE0": 0.57, "HISS": 0.56, "HSE06, relaxed": 0.6}, "barrier's_range_across_methods": {"eV": 0.05, "percent_of_their_mean": 8}, "zero-point_change_eV": 0.03, "rates": {"100 °C": {"prefactor_THz": 0.88, "log10_of_the_rate_per_second": {"r²SCAN": 3.9, "HSE06": 3.7, "DD-PBE0": 4.3, "HISS": 4.4, "HSE06, relaxed": 3.8}, "range_in_decades": 0.7}, "250 °C": {"prefactor_THz": 1.0, "log10_of_the_rate_per_second": {"r²SCAN": 6.3, "HSE06": 6.1, "DD-PBE0": 6.5, "HISS": 6.6, "HSE06, relaxed": 6.2}, "range_in_decades": 0.5}, "400 °C": {"prefactor_THz": 1.1, "log10_of_the_rate_per_second": {"r²SCAN": 7.6, "HSE06": 7.5, "DD-PBE0": 7.8, "HISS": 7.8, "HSE06, relaxed": 7.5}, "range_in_decades": 0.4}}}]}, {"charge": "0", "start": {"vacant_O_site_in_the_perfect_film": {"its_metals_(and_how_many_O_each_has)": "Ga at 1.80 Å (4 O), Zn at 1.91 Å (4 O), Zn at 2.10 Å (4 O)", "Bader_charge_e": -1.29, "electron's_potential_energy_over_the_mean_at_O_eV": 0.09}, "trapped_electrons": {"of_the_highest_filled_level": "Ga with 3 O has 25% (and gains 0.80 e), Zn with 3 O has 19% (and gains 0.37 e)", "closest_of_those_metals": "Ga–Zn at 2.55 Å, against 3.22 in the perfect film"}}, "search": "10 relaxations at neighbouring places, 10 NEBs and 13 saddles", "ionising": "It can give electrons to the conduction band. In r²SCAN the lowest such way found has its top 1.27 eV over the start. That is only an upper bound, and has no rate, since the band lies well over its true edge at this k-point. That way is lower than any hop that was found at this charge, so in r²SCAN it would probably ionise first.", "hops": [{"hop": "the vacancy moves", "saddles_on_the_way": 1, "film's_change": {"furthest_move": "O by 1.98 Å", "move_over_0.5_Å": "2 O, 1 Zn and 1 Ga", "bonds_broken": "1 In–O and 1 Zn–O", "bonds_made": "1 Ga–O"}, "saddle": {"its_unstable_mode_moves_most": "O", "moving_O's_metals": "Zn at 1.83 Å (3 O), Ga at 1.88 Å (4 O), In at 2.51 Å (5 O)", "atoms_within_3.5_Å_of_the_moving_O_xyz": "O 0.00 0.00 0.00; Zn -0.26 0.91 1.57; Ga -0.79 -0.79 -1.51; In -0.58 -2.07 1.29; Ga 1.53 1.09 -1.69; O -0.30 -2.46 -0.95; O 0.18 0.21 -2.74; O -2.69 -0.64 -1.49; Zn -3.24 0.11 0.19; O -0.08 2.84 1.60; O 0.08 0.64 3.39; O 1.08 -2.15 2.52", "imaginary_wavenumber_cm⁻¹": 292}, "end": {"trapped_electrons": {"of_the_highest_filled_level": "In with 4 O has 15% (and gains 0.56 e), Zn with 3 O has 15% (and gains 0.40 e), Zn with 3 O has 11% (and gains 0.22 e)", "closest_of_those_metals": "Zn–Zn at 2.72 Å, against 3.60 in the perfect film"}, "metals_about_the_emptied_site": "InGaZn2"}, "end_over_the_start_eV": {"r²SCAN": 0.52, "HSE06": 0.47, "DD-PBE0": 0.56, "HISS": 0.62}, "barrier_eV": {"r²SCAN": 2.2, "HSE06": 2.45, "DD-PBE0": 2.79, "HISS": 2.96, "HSE06, relaxed": 2.43}, "barrier's_range_across_methods": {"eV": 0.76, "percent_of_their_mean": 30}, "zero-point_change_eV": -0.09, "rates": {"100 °C": {"prefactor_THz": 8400.0, "log10_of_the_rate_per_second": {"HSE06": -17.2, "DD-PBE0": -21.8, "HISS": -24.1, "HSE06, relaxed": -16.9}, "range_in_decades": 7.2}, "250 °C": {"prefactor_THz": 6500.0, "log10_of_the_rate_per_second": {"HSE06": -7.8, "DD-PBE0": -11.1, "HISS": -12.7, "HSE06, relaxed": -7.6}, "range_in_decades": 5.1}, "400 °C": {"prefactor_THz": 5800.0, "log10_of_the_rate_per_second": {"HSE06": -2.6, "DD-PBE0": -5.1, "HISS": -6.4, "HSE06, relaxed": -2.4}, "range_in_decades": 4.0}}, "notes": ["At the saddle, in r²SCAN, the highest filled level lies over the conduction edge or within 0.3 eV of it, so in a larger cell the band may take its electrons.", "At the saddle, in DD-PBE0 and HISS, two electrons are unpaired, though the structure was found without spin.", "At the end, relaxing in HSE06 led to another structure, with a move of 0.7 Å, so that has no value.", "Its prefactor is unusually large, as the modes are much softer at the saddle. The harmonic rate may be too high."]}], "notes": ["1 of the lowest hops didn't hold at the full cutoff."]}], "note_on_the_runs": "A run of rough relaxations has up to four, with the time of all and the steps of the longest.", "run_times": ["rough r²SCAN relaxations of a search, in our DFT code, 6 runs (167 atoms): 148 to 510 s each on 8 vCPUs (AMD EPYC).", "rough r²SCAN bands, with their saddles and descents, in our DFT code, 21 runs (167 atoms): 238 to 1,952 s each on 8 vCPUs (AMD EPYC, Intel Xeon).", "r²SCAN saddle search and single point, in our DFT code, 7 runs (167 atoms): 377 to 1,118 s each on 8 vCPUs (AMD EPYC, Intel Xeon).", "single points in HSE06, DD-PBE0, HISS, with the search for lower states, in our DFT code, 8 runs (167 atoms): 41 to 117 s each on one H200.", "HSE06 saddle search and single point, in our DFT code, 4 runs (167 atoms): 29 to 39 s each on one H200.", "r²SCAN relaxation and single point, in our DFT code, 5 runs (167 atoms): 173 to 882 s each on 8 vCPUs (AMD EPYC).", "HSE06 relaxation and single point, in our DFT code, 4 runs (167 atoms): 22 to 57 s each on one H200.", "the whole cell's rough r²SCAN force constants, by finite differences, in our DFT code, 6 runs (167 atoms): 198 to 287 s each on one H200.", "single points in HSE06, DD-PBE0, HISS, with the search for lower states, in our DFT code, 2 runs (167 atoms): 51 to 309 s each on one H100.", "HSE06 saddle search and single point, in our DFT code (167 atoms): 52 s on one H100.", "HSE06 relaxation and single point, in our DFT code (167 atoms): 30 s on one H100.", "the whole cell's rough r²SCAN force constants, by finite differences, in our DFT code (167 atoms): 213 s on one H100."]}